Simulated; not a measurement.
{"property": "local vibrational modes of a defect", "host": "crystalline InGaZnO₄, with Ga and Zn ordered in rows", "formula": "InGaZnO4", "defect": "Sn on a site of Ga paired with an interstitial O", "symbol": "Sn_Ga–O_i", "charge": "-1", "space_group_of_the_host": "P2/m", "series": ["Local modes of an interstitial O paired with another defect, in crystalline InGaZnO₄, with Ga and Zn ordered in rows", "Local modes of Sn_Ga–O_i in crystalline InGaZnO₄, with Ga and Zn ordered in rows, by charge", "Local modes of Sn_Ga–O_i(-1) across hosts"], "method": "Every value is calculated by DFT, and not measured, in the plane-wave PAW program VASP 6.6.1, and is in the meta-GGA r²SCAN unless it's under another method's name. The cell has 84 sites, on the lattice of r²SCAN in our DFT code, with one mean-value k-point, a cutoff of 500 eV and the PAW files Ga_d_GW, In_d, O_GW_new, Sn_d and Zn_GW. Its charge has a uniform background, and its forces no correction for that. Each run began with a rough one in PBEsol, from neutral atoms, whose mismatch in charge can set off a BRMIX warning there. The form and spin that it starts from were the lowest at this charge in HSE06, in a search of many sites, shapes and spins in our DFT code, on an earlier build, in which this charge is stable for some Fermi levels. That leaves out states whose carrier spreads into the host's bands. Such a search misses a lower form in about 4% of cases. r²SCAN relaxed that start, and moved the light atom (O#1) by ±0.02 Å along three axes. The other force constants began as the perfect supercell's in r²SCAN, with guessed springs for new bonds. Those that a local mode needs were then calculated, by further moves along it, until at least 95% of it lay along calculated moves. That analysis is by our own code. To compare methods, the screened hybrid HSE06 and the GGAs PBEsol and RPBE were each set to relax the defect in that cell, and to move it there along the highest of those modes, up to three (only the highest of a degenerate set), allowing for a small change in their shape. All keep that one lattice. Each method's own would change its values. There is no dispersion term, spin–orbit coupling, temperature or zero-point expansion of the lattice.", "lab_check": "For modes of heavier atoms, r²SCAN passed a check against 45 measured lines in semiconductors, with none in an oxide. It found no mode for one. Its harmonic values of the rest were 2.0% off on average and 9% at worst, and its changes between defects in one host were 8% off, with the right sign in 269 of the 270 that were over 3%. HSE06 was about 2% off, and PBEsol and RPBE 3 to 4% too low. Over both H and heavier atoms, 45 isotope shifts were 4.6% off. Most of the measured lines were read in abstracts, reviews and tables, and no mode in a gap of the host's bands was among them.", "known_error": "In 95 defects in oxides, nitrides and other crystals with wide gaps, a cell of about twice this size changed local modes by 0.5% on average and 2.6% at most, but for one that relaxed otherwise. A 2×2×2 k-mesh changed those of about 120 defects by 0.2% on average and 3% at most. Harder PAW files at 950 eV changed 115 defects' modes by 0.5% on average and 7% at most. Moving every atom changed three defects' by at most 0.2%. A mode near a band's edge can count as local in one cell and not in another, and one can be missed if it's weakly localised, above all in a gap, or if it lies mostly on a displaced neighbour. Under 1,000 cm⁻¹ HSE06's values, which come from its forces, are now and then rough. ", "definitions": "A local mode here lies outside the perfect crystal's phonon bands (over 1% above their top, or in a gap and 2.5% clear of them), and has at least 30% of its kinetic energy on the light atoms and their neighbours. The defect's other atoms may have modes of their own, which are given apart, and only where they were calculated and lie over 2% above the bands. The point group is that of the atoms within about 3 Å of the defect, to 0.05 Å. Modes that it makes degenerate are given as one, at their mean, since the cell's shape and its k-points can split them, and can lower the point group too. Wavenumbers are harmonic unless they're called anharmonic, and are for each element's commonest isotope. Whether a mode shows in infrared absorption or Raman scattering isn't calculated. A light atom's force constants and own wavenumbers are with every other atom held, along its three principal axes, and aren't lines of a spectrum. Its quartiles are those of the wavenumbers among which its kinetic energy along that axis is shared once all atoms move. Inside the host's bands these are rough, since they rest mostly on the perfect crystal's force constants, and are no sharp lines. A small v is a vacancy.", "notes": ["The calculated moves show that the defect has a further mode above the host's bands. It has no value here, as it lies mostly on other atoms, or wasn't calculated in full.", "HSE06 gave no result. Its relaxation stopped with forces of 0.22 eV/Å."], "structure_in_r²SCAN": {"shape": "One Sn lies on a 5-fold site of Ga, with 6 O at 1.93 to 2.15 Å. One O lies between the sites, with 2 Zn at 1.86 to 1.87 Å and 1 Sn at 1.93 Å. Those two atoms are 1.93 Å apart.", "point_group": "Cs", "atoms_Å": {"O#1": "0.000 0.000 0.000", "Zn#2": "0.035 -1.829 -0.327", "Zn#3": "-1.564 0.964 -0.339", "Sn#4": "1.628 0.954 -0.405", "O#5": "-1.965 -1.113 -0.899", "O#6": "2.130 -1.024 -0.719", "O#7": "0.146 2.354 -0.721"}, "largest_force_left_eV/Å": 0.008}, "electrons_in_r²SCAN": {"net_spin_μB": 0, "least_gap_within_one_spin_at_the_k_point_eV": 2.0, "energies_of_other_net_spins_above_it_unrelaxed_eV": {"2 μB": 2.31}}, "top_of_the_host's_phonon_bands_in_r²SCAN": "697 cm⁻¹, from the force constants of a perfect cell of 168 sites. Those lack the long-range field of the longest longitudinal optical waves, which may lie higher, or in a gap. Without that field a gap among the optical bands can also close, and a mode in it then isn't listed.", "local_modes": [{"r²SCAN_wavenumber_cm⁻¹": 848, "degeneracy": 1, "lies": "22% above the host's phonon bands", "motion": "It mainly stretches Sn#4–O#1.", "shares_of_its_kinetic_energy": {"O#1": 0.47, "O#7": 0.19, "O#6": 0.14, "O#5": 0.12, "Sn#4": 0.02}, "moves_for_a_longest_of_1": {"O#1": "-0.82 -0.57 0.08", "Zn#2": "0.00 0.06 0.01", "Sn#4": "0.06 0.04 -0.02", "O#5": "0.42 0.24 -0.10", "O#6": "0.40 -0.36 0.04", "O#7": "-0.13 0.62 0.01"}, "changes_of_bonds_with_those_moves": {"O#1–Zn#2": -0.59, "O#1–Zn#3": -0.41, "O#1–Sn#4": 1.06}, "isotopes_in_r²SCAN": [{"change": "¹⁸O in place of ¹⁶O at O#1", "wavenumber_cm⁻¹": 829, "shift_cm⁻¹": -19.2}], "by_method_cm⁻¹": {"r²SCAN": 848, "PBEsol": 805, "RPBE": 793}, "methods'_range_as_%_of_their_mean": 6.7}, {"r²SCAN_wavenumber_cm⁻¹": 741, "degeneracy": 1, "lies": "6% above the host's phonon bands", "motion": "It mainly stretches Sn#4–O#1.", "shares_of_its_kinetic_energy": {"O#1": 0.34, "O#5": 0.19, "O#7": 0.14, "O#6": 0.09, "Sn#4": 0.02}, "moves_for_a_longest_of_1": {"O#1": "-0.84 -0.55 0.06", "Zn#2": "0.01 0.06 0.01", "Sn#4": "0.07 0.05 -0.03", "O#5": "-0.43 -0.27 0.55", "O#6": "-0.42 0.30 -0.11", "O#7": "0.08 -0.64 -0.08"}, "changes_of_bonds_with_those_moves": {"O#1–Zn#2": -0.57, "O#1–Zn#3": -0.45, "O#1–Sn#4": 1.08}, "isotopes_in_r²SCAN": [{"change": "¹⁸O in place of ¹⁶O at O#1", "wavenumber_cm⁻¹": 724, "shift_cm⁻¹": -17.4}], "by_method_cm⁻¹": {"r²SCAN": 741, "PBEsol": 707, "RPBE": 704}, "methods'_range_as_%_of_their_mean": 5.2}], "modes_above_the_bands_on_the_defect's_other_atoms": [{"r²SCAN_wavenumber_cm⁻¹": 822, "atom_with_the_largest_share": "O (35%), 2.5 Å from the nearest light atom, with Ga at 1.80 Å, Sn at 2.06 Å and Zn at 2.15 Å"}], "light_atoms_in_r²SCAN": [{"atom": "O#1", "neighbours_Å": {"Zn#2": 1.859, "Zn#3": 1.869, "Sn#4": 1.93}, "principal_axes": [{"axis": "-0.82 -0.57 0.07", "force_constant_eV/Å²": 33.3, "own_wavenumber_cm⁻¹": 753, "quartiles_cm⁻¹": [740, 740, 850]}, {"axis": "-0.57 0.82 0.01", "force_constant_eV/Å²": 27.4, "own_wavenumber_cm⁻¹": 683, "quartiles_cm⁻¹": [670, 720, 820]}, {"axis": "0.06 0.03 1.00", "force_constant_eV/Å²": 4.05, "own_wavenumber_cm⁻¹": 263, "quartiles_cm⁻¹": [110, 170, 300]}]}], "bonds_by_method_Å": {"mean from O#1 to Zn#2 and Zn#3": {"r²SCAN": 1.864, "PBEsol": 1.873, "RPBE": 1.907}}, "host_crystal": {"primitive_cell_Å": ["6.6346 0.0248 0.0275", "-1.6479 2.8543 0.0000", "1.6985 0.9806 8.6074"], "supercell_matrices": {"84 sites": [[1, 2, -1], [0, -2, -1], [-1, 2, 0]]}}, "run_times": ["r²SCAN relaxation, force constants and local modes, in VASP, in the small cell (85 atoms): 8,926 s on 16 vCPUs (AMD EPYC).", "another method's or cell's relaxation and displacements, in VASP, with no result: 7,791 s on 32 vCPUs (AMD EPYC).", "PBEsol relaxation and displacements, in VASP, in the small cell (85 atoms): 1,046 s on 16 vCPUs (AMD EPYC).", "RPBE relaxation and displacements, in VASP, in the small cell (85 atoms): 1,608 s on 16 vCPUs (Intel Xeon).", "r²SCAN single point at another spin, in VASP, in the small cell (85 atoms): 306 s on 16 vCPUs (AMD EPYC)."]}